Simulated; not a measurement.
{"formula": "Hf3RhPd2Ga3", "space_group": "P-6", "property": "orbital make-up of the electronic states", "method": {"name": "r²SCAN, with Löwdin's projections of the states", "program": "our DFT code", "known_error": "In our tests on 61 crystals, our DFT code and VASP agreed within 0.05 eV on a centre and 1 point on a share nine times in ten, but another choice of orbitals often changes a share by 10 to 60% of itself, and typically moves a centre by 0.1 eV, or by 0.3 for an early metal's d and 0.7 for a metal's p."}, "notes": ["Our DFT code projects the states on free atoms' orbitals, made orthogonal by Löwdin's method, and our own script averages over energy, so counts and shares are approximate.", "A shell's centre is the mean energy of the middle 80% of its filled states, over all its element's atoms, and its marks are the means around their 10% and 90% points. Its count includes its share of the bonds, so a formally empty shell has one too.", "Energies are from the Fermi level, and states are counted down to −12 eV, or −17 for Hf 5d, Ga 4s and Ga 4p. A shell may have gaps between its marks, so its centre is a mean and needn't be a level. Weight in a distant band can pull a mark far out, and the centre too.", "Densities of states are of both spins, and are converged to about 5%, except beside narrow peaks and in dips. Those at the Fermi level are averaged over about 0.1 eV, so beside a steep edge they take in its tail.", "The rest of the states lies in shells that aren't named, such as most elements' outer s, or in no orbital, as between the atoms. Most metals' empty p shells aren't projected on, so their neighbours' counts and shares take in part of that weight.", "These states are calculated without spin–orbit coupling, which would split Hf 5d."], "values": {"filled_shells": {"Hf 5d": {"electrons_per_atom": 2.9, "centre_eV": -2.77, "lower_mark_eV": -6.2, "upper_mark_eV": -0.5}, "Rh 4d": {"electrons_per_atom": 8.2, "centre_eV": -3.34, "lower_mark_eV": -4.7, "upper_mark_eV": -1.7}, "Pd 4d": {"electrons_per_atom": 9.1, "centre_eV": -4.12, "lower_mark_eV": -5.4, "upper_mark_eV": -2.6}, "Ga 4s": {"electrons_per_atom": 1.1, "centre_eV": -7.08, "lower_mark_eV": -9.0, "upper_mark_eV": -2.4}, "Ga 4p": {"electrons_per_atom": 2.4, "centre_eV": -3.09, "lower_mark_eV": -6.5, "upper_mark_eV": -0.6}}, "states_at_the_fermi_level_per_eV_per_atom": 0.22, "mean_states_per_eV_per_atom_in_ranges_from_the_fermi_level": {"−1.5 to 0 eV": 0.53, "−0.3 to 0 eV": 0.32, "0 to 0.3 eV": 0.23, "0 to 1.5 eV": 0.44}, "shares_at_the_fermi_level_percent": {"Hf 5d": 48, "Ga 4p": 19, "Rh 4d": 10, "Pd 4d": 10, "Ga 4s": 2, "the rest": 12}, "states_at_the_fermi_level_per_eV_per_atom_of_its_element": {"Hf 5d": 0.32, "Rh 4d": 0.2, "Pd 4d": 0.096, "Ga 4s": 0.014, "Ga 4p": 0.13}}, "structure": {"cell": {"a": 7.235, "c": 3.349}, "sites": [["Hf", "3j", 0.3238, 0.0564, 0], ["Rh", "1b", 0, 0, 0.5], ["Pd", "1c", "1/3", "2/3", 0], ["Pd", "1f", "2/3", "1/3", 0.5], ["Ga", "3k", 0.0595, 0.6629, 0.5]], "relaxed_in": "r²SCAN", "starting_structure": "a guess, made by putting other elements into another crystal's structure, and relaxing or resizing it with learned potentials"}, "ground_state": {"method": "r²SCAN", "program": "our DFT code", "energy_above_hull_meV_per_atom": 0, "magnetic_order": "none"}, "notes_on_the_results": {"notes": ["Within 1.5 eV of the Fermi level the density of states, per eV and atom and averaged over about 0.1 eV, is highest (0.74) at the upper end of that range. Within 1.5 eV of the Fermi level it is lowest (0.21) at +0.10 eV."]}, "run_times": {"this_property": ["Our DFT code, r²SCAN single point with density of states (9 atoms, 396 k-points, 2,420-point k-mesh for the density of states): 31 s on 16 vCPUs (AMD EPYC)."]}}